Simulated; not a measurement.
{"material": "P6/mmm ThNi₂(10-11) on Pmn2₁ Cu₂CdSiSe₄(010)", "family": "metals on semiconductors and insulators", "design": {"substrate": "Cu2CdSiSe4", "film": "ThNi2", "fit": 1}, "method": "One abrupt interface between two stoichiometric slabs in vacuum, at 0 K, with the film strained to the substrate. Indices are on the axes of each space group's standard setting. Each crystal was relaxed beforehand in r²SCAN+rVV10 in VASP. The learned potential PET-MAD ranked its faces and endings, and with D3 chose the arrangement, and but for magnetic metals and some other magnets set the film's thinning and inner displacements and each slab's far face, which DFT holds as they are. r²SCAN+rVV10 in our DFT code (PAW, 480 eV, dipole correction) relaxed up to 6 Å on each side of the interface, and the same atoms of each slab alone, for up to three pairs of endings. The values are those of the pair with the highest work of separation less the cost of its two cuts, which is the potential's less what the bare slabs gain in DFT. Band edges are those of the unstrained bulk crystals in HSE06, plus any spin–orbit shift from r²SCAN in VASP, lined up by the atoms' potentials in each slab's middle, and followed to the interface along any field there.", "check_against_measurements": {"summary": "The barriers were compared with published measurements on 249 pairs, whatever face was measured and with a pair's two barriers related by its measured gap, and were 0.45 eV off for electrons and 0.53 for holes (root mean square), with the largest misses on wide gaps. Their differences between two substrates under one metal beat predicting none, though for electrons only narrowly without the gaps of over 5 eV, but those between two metals on one substrate didn't: they were 0.44 eV off against 0.38, though 70% of those measured at 0.2 eV or more had the right sign. The works were compared with those of 62 pairs, mostly from liquid drops on ceramics or glass and then raised by 28% (the median by which the solid metals' calculated surface energies exceed their liquids' measured surface tensions), and were 0.76 J/m² too high on average, most of all on nitrides, SiC and diamond, and their differences were worse than predicting none (1.04 against 0.54 J/m²). The dipole is unchecked. Where two metals' barriers were calculated to differ by 0.65 eV or more, the measured difference was typically a third of that, so a ranking of metals is the calculation's, and may not hold in real contacts. The 25 electron barriers that were calculated at 0.6 eV or less, with 1.5 eV or more for holes, were 0.5 eV too low on average. About a fifth of the library was added after this comparison: most of its magnets, ordered alloys and semimetals, every crystal of over 24 atoms, and those with Pr, Nd or a noble gas. Eleven electron barriers with those metals, seven of them Cr's, were then 0.77 eV off, or 0.43 without Cr on BN, which was 2.2 eV too low. Three more were stopped unfinished.", "properties": {"electron barrier": {"bar": "missed, with an error in a change of substrate of 0.63 eV, against a bar of 0.40 and 1.31 for predicting no change", "least_change_taken_as_resolved": "0.65 eV"}, "hole barrier": {"bar": "missed, with an error in a change of substrate of 0.80 eV, against a bar of 0.40 and 1.71 for predicting no change", "least_change_taken_as_resolved": "0.8 eV"}}, "failed": {"a barrier's change between two metals on one substrate": "an error of 0.44 eV, against a bar of 0.40 and 0.38 for predicting no change", "work of separation": "an error in a change of 1.04 J/m², against a bar of 0.45 and 0.54 for predicting no change"}}, "known_limit": "Against measurements of liquid metals on crystals with a gap, this method's works of separation did worse than predicting no change. They are those of ideal, clean faces, and can be many times the measured ones, above all on diamond, SiC and nitrides.", "warnings": ["Nothing tests how far the two crystals would react in time, or whether this interface could be grown. Other faces, endings or oxygen contents can give very different values."], "caution": "Some of these results are doubtful; see the notes after them.", "substrate": {"formula": "Cu2CdSiSe4", "space_group": "Pmn2_1", "lattice_lengths_A": [7.989, 6.775, 6.556], "face": "(010)", "cells_in_the_ending": 1, "outer_planes_before_relaxing": "Cu₂Se₂, SiSe at 1.0 Å, CdSe at 1.3 Å", "on_the_relaxed_bare_face": "each element's outermost atom lies at a depth of 0.0 Å for Se, 0.8 Å for Cu, 1.2 Å for Si and 1.3 Å for Cd", "hse06_gap_eV": 1.57, "r2scan_rvv10_gap_without_spin_orbit_coupling_eV": 0.8, "spin_orbit_coupling_included": true, "bare_ionisation_energy_eV": 5.58, "bare_electron_affinity_eV": 4.01}, "film": {"formula": "ThNi2", "space_group": "P6/mmm", "lattice_lengths_A": [4.066, 4.066, 3.759], "face": "(10-11)", "cells_in_the_ending": 1, "outer_planes_before_relaxing": "Ni, Th at 0.4 Å, Ni at 0.9 Å, Ni at 2.6 Å", "on_the_relaxed_bare_face": "each element's outermost atom lies at a depth of 0.0 Å for Ni and 0.1 Å for Th", "note": "The lattice lengths are the unstrained crystal's, and the bare levels the strained film's.", "bare_work_function_eV": 3.41}, "fit": "5 cells of ThNi₂(10-11) on 2 of Cu₂CdSiSe₄(010), with [1-10-1] along [100], in 104.8 Å² and 203 atoms; the film is strained by +1.7% and −1.6% in the plane and −0.3% along its normal", "values": {"electron_barrier_eV": 0.39, "hole_barrier_eV": 1.18, "work_of_separation_J_per_m2": 1.43, "shortest_distance_across_A": 2.33, "interface_dipole_eV": -0.99}, "standard_errors": {}, "definitions": {"electron_barrier_eV": "The substrate's conduction edge less the Fermi level.", "hole_barrier_eV": "The Fermi level less the substrate's valence edge.", "work_of_separation_J_per_m2": "The energy to part the interface into two relaxed slabs, with the film still strained.", "shortest_distance_across_A": "The shortest distance between an atom of the substrate and one of the film.", "interface_dipole_eV": "How far joining raises the film's levels against the substrate's, from where a common vacuum level puts them."}, "search": ["the learned potential PET-MAD, with D3's dispersion, relaxed 32 placings, and has a work of separation of 1.42 J/m² for this one", "Cu₂CdSiSe₄ ends, before relaxing and in one cell of its face, in Cu₂Se₂, SiSe at 1.0 Å, CdSe at 1.3 Å", "ThNi₂ ends, before relaxing and in one cell of its face, in Ni, Th at 0.4 Å, Ni at 0.9 Å, Ni at 2.6 Å"], "other_endings": [], "bonding": "shortest distance across 2.33 Å (Ni–Cu, the film's atom first); contacts within 1.17 times their covalent radii and 0.7 Å of both atoms' shortest: Ni–Cu 10.5 per nm² at 2.33–2.72 Å, Ni–Se 3.8 per nm² at 2.34–2.50 Å, Ni–Cd 1.0 per nm² at 2.78 Å, Th–Se 4.8 per nm² at 3.08–3.76 Å, Th–Cd 1.0 per nm² at 3.47 Å", "structure": {"cell_A": [[0.0, 7.989, 0.0], [-13.113, 0.0, 0.0], [0.0, 0.0, 51.2]], "symbols": "Se Se Cu Cu Se Si Cd Se Se Cd Si Se Cu Cu Se Se Se Se Cu Cu Se Si Cd Se Se Cd Si Se Cu Cu Se Se Se Se Cu Cu Se Si Cd Se Se Cd Si Se Cu Cu Se Se Se Se Cu Cu Se Si Cd Se Se Cd Si Se Cu Cu Se Se Se Se Cu Cu Se Si Cd Se Se Cd Si Se Cu Cu Se Se Se Se Cu Cu Se Si Cd Se Se Cd Si Se Cu Cu Se Se Se Se Cu Cu Se Si Cd Se Se Cd Si Se Cu Cu Se Se Se Se Cu Cu Se Si Cd Se Se Cd Si Se Cu Cu Se Se Ni Th Ni Ni Th Ni Ni Th Ni Ni Th Ni Ni Th Ni Ni Th Ni Ni Th Ni Ni Th Ni Ni Th Ni Ni Th Ni Ni Th Ni Ni Th Ni Ni Th Ni Ni Th Ni Ni Th Ni Ni Th Ni Ni Th Ni Ni Th Ni Ni Th Ni Ni Th Ni Ni Th Ni Ni Th Ni Ni Th Ni Ni Th Ni Ni Th Ni", "substrate_atoms": 128, "positions_from_the_learned_potential_A": [[-0.84, 2.19, 6.84], [-0.84, 5.81, 6.84], [-3.0, 2.04, 7.68], [-3.0, 5.95, 7.68], [-4.31, 3.99, 7.67], [-0.06, 4.0, 7.99], [-0.14, 0.01, 8.18], [-4.0, 7.99, 8.28], [-0.65, 4.0, 10.23], [-3.31, 3.99, 10.17], [-3.32, 0.0, 10.46], [-1.04, 0.0, 10.66], [-6.56, 2.01, 11.41], [-6.56, 5.98, 11.41], [-4.17, 1.82, 11.54], [-4.17, 6.17, 11.54], [-0.89, 2.17, 13.67], [-0.89, 5.81, 13.67], [-3.28, 1.99, 13.8], [-3.28, 6.0, 13.8], [-4.32, 3.99, 14.59], [-0.05, 3.99, 14.79], [-0.02, 0.0, 14.96], [-3.93, 0.0, 14.98], [-0.65, 3.99, 17.0], [-3.3, 3.99, 17.02], [-3.33, 0.0, 17.2], [-1.04, 0.0, 17.4], [-6.56, 2.01, 18.19], [-6.56, 5.98, 18.19], [-4.17, 1.82, 18.32], [-4.17, 6.17, 18.32], [-0.89, 2.17, 20.44], [-0.89, 5.81, 20.44], [-3.28, 1.99, 20.57], [-3.28, 6.0, 20.57], [-4.32, 3.99, 21.36], [-0.05, 3.99, 21.56], [-0.02, 0.0, 21.73], [-3.93, 0.0, 21.76], [-0.65, 3.99, 23.78], [-3.3, 3.99, 23.8], [-3.33, 0.0, 23.97], [-1.04, 0.0, 24.17], [-6.56, 2.01, 24.96], [-6.56, 5.98, 24.96], [-4.17, 1.82, 25.09], [-4.17, 6.17, 25.09], [-0.89, 2.17, 27.22], [-0.89, 5.81, 27.22], [-3.28, 1.95, 27.34], [-3.27, 5.92, 27.31], [-4.29, 3.95, 28.2], [-0.05, 4.0, 28.31], [-0.15, 0.02, 28.63], [-3.93, 7.91, 28.48], [-0.69, 3.7, 30.48], [-3.29, 3.9, 30.67], [-3.46, 7.97, 30.72], [-1.21, 7.97, 31.18], [-7.75, 3.22, 32.54], [-6.77, 6.07, 32.01], [-4.84, 1.7, 31.48], [-4.27, 6.12, 31.92], [-7.4, 2.19, 6.84], [-7.39, 5.81, 6.84], [-9.56, 2.04, 7.68], [-9.56, 5.95, 7.68], [-10.87, 3.99, 7.67], [-6.61, 4.0, 7.99], [-6.7, 0.01, 8.18], [-10.55, 7.99, 8.28], [-7.2, 4.0, 10.23], [-9.87, 3.99, 10.17], [-9.88, 0.0, 10.46], [-7.6, 0.0, 10.66], [-13.11, 2.01, 11.41], [-13.11, 5.98, 11.41], [-10.73, 1.82, 11.54], [-10.73, 6.17, 11.54], [-7.45, 2.17, 13.67], [-7.45, 5.81, 13.67], [-9.83, 1.99, 13.8], [-9.83, 6.0, 13.8], [-10.87, 3.99, 14.59], [-6.61, 3.99, 14.79], [-6.58, 0.0, 14.96], [-10.49, 0.0, 14.98], [-7.21, 3.99, 17.0], [-9.86, 3.99, 17.02], [-9.89, 0.0, 17.2], [-7.59, 0.0, 17.4], [-13.11, 2.01, 18.19], [-13.11, 5.98, 18.19], [-10.73, 1.82, 18.32], [-10.73, 6.17, 18.32], [-7.45, 2.17, 20.44], [-7.45, 5.81, 20.44], [-9.83, 1.99, 20.57], [-9.83, 6.0, 20.57], [-10.87, 3.99, 21.36], [-6.61, 3.99, 21.56], [-6.58, 0.0, 21.73], [-10.49, 0.0, 21.76], [-7.21, 3.99, 23.78], [-9.86, 3.99, 23.8], [-9.89, 0.0, 23.97], [-7.59, 0.0, 24.17], [-13.11, 2.01, 24.96], [-13.11, 5.98, 24.96], [-10.73, 1.82, 25.09], [-10.73, 6.17, 25.09], [-7.45, 2.17, 27.22], [-7.45, 5.81, 27.22], [-9.83, 1.95, 27.33], [-9.83, 6.04, 27.33], [-10.89, 4.0, 28.01], [-6.58, 3.99, 28.29], [-6.59, 7.98, 28.52], [-10.57, 0.01, 28.5], [-7.31, 4.23, 30.46], [-9.93, 4.07, 30.39], [-9.96, 7.98, 30.69], [-7.7, 0.12, 31.01], [-2.38, 1.81, 32.41], [-0.12, 4.9, 32.42], [-10.88, 1.88, 31.67], [-11.02, 6.2, 31.7], [-7.96, 3.41, 44.36], [-5.14, 3.78, 44.28], [-7.45, 5.66, 43.93], [-6.17, 1.93, 42.33], [-8.41, 3.76, 41.71], [-5.39, 3.96, 41.38], [-6.62, 4.96, 39.65], [-6.27, 2.01, 39.24], [-8.53, 3.85, 38.82], [-9.75, 4.85, 37.13], [-6.7, 5.13, 36.75], [-6.25, 2.13, 36.43], [-7.75, 2.83, 34.85], [-7.3, 0.19, 34.16], [-7.15, 4.99, 34.12], [-5.34, 6.6, 44.36], [-2.52, 6.97, 44.28], [-4.82, 0.86, 43.93], [-3.55, 5.13, 42.33], [-5.79, 6.95, 41.71], [-2.77, 7.16, 41.38], [-4.0, 0.16, 39.65], [-3.64, 5.2, 39.24], [-5.91, 7.05, 38.82], [-7.19, 0.08, 37.12], [-4.2, 0.22, 36.64], [-3.89, 5.44, 35.95], [-5.23, 6.45, 34.16], [-4.64, 3.38, 34.16], [-4.43, 0.74, 33.63], [-0.1, 5.01, 44.36], [-10.39, 5.38, 44.28], [-12.69, 7.25, 43.93], [-11.42, 3.53, 42.33], [-0.54, 5.35, 41.71], [-10.64, 5.56, 41.38], [-11.86, 6.55, 39.65], [-11.51, 3.6, 39.24], [-0.66, 5.45, 38.82], [-1.99, 6.34, 37.08], [-12.01, 6.68, 36.69], [-11.61, 3.67, 36.35], [-12.89, 4.7, 34.75], [-12.68, 1.77, 34.15], [-12.27, 6.79, 33.74], [-2.72, 1.81, 44.36], [-13.01, 2.18, 44.28], [-2.2, 4.06, 43.93], [-0.93, 0.33, 42.33], [-3.17, 2.16, 41.71], [-0.15, 2.36, 41.38], [-1.37, 3.36, 39.65], [-1.02, 0.41, 39.24], [-3.28, 2.25, 38.82], [-4.38, 3.37, 37.07], [-1.54, 3.5, 36.72], [-1.19, 0.43, 36.4], [-2.41, 1.53, 34.79], [-2.03, 6.66, 34.08], [-1.75, 3.69, 33.87], [-10.59, 0.21, 44.36], [-7.76, 0.58, 44.28], [-10.07, 2.46, 43.93], [-8.8, 6.72, 42.33], [-11.03, 0.56, 41.71], [-8.01, 0.77, 41.38], [-9.24, 1.76, 39.65], [-8.89, 6.8, 39.24], [-11.15, 0.65, 38.82], [-12.43, 1.62, 37.1], [-9.47, 1.79, 36.72], [-9.01, 6.88, 36.17], [-10.39, 0.03, 34.63], [-9.89, 4.9, 34.24], [-9.65, 2.13, 33.63]], "relaxed_positions_A": [[-0.84, 2.19, 6.84], [-0.84, 5.81, 6.84], [-3.0, 2.04, 7.68], [-3.0, 5.95, 7.68], [-4.31, 3.99, 7.67], [-0.06, 4.0, 7.99], [-0.14, 0.01, 8.18], [-4.0, 7.99, 8.28], [-0.65, 4.0, 10.23], [-3.31, 3.99, 10.17], [-3.32, 0.0, 10.46], [-1.04, 0.0, 10.66], [-6.56, 2.01, 11.41], [-6.56, 5.98, 11.41], [-4.17, 1.82, 11.54], [-4.17, 6.17, 11.54], [-0.89, 2.17, 13.67], [-0.89, 5.81, 13.67], [-3.28, 1.99, 13.8], [-3.28, 6.0, 13.8], [-4.32, 3.99, 14.59], [-0.05, 3.99, 14.79], [-0.02, 0.0, 14.96], [-3.93, 0.0, 14.98], [-0.65, 3.99, 17.0], [-3.3, 3.99, 17.02], [-3.33, 0.0, 17.2], [-1.04, 0.0, 17.4], [-6.56, 2.01, 18.19], [-6.56, 5.98, 18.19], [-4.17, 1.82, 18.32], [-4.17, 6.17, 18.32], [-0.89, 2.17, 20.44], [-0.89, 5.81, 20.44], [-3.28, 1.99, 20.57], [-3.28, 6.0, 20.57], [-4.32, 3.99, 21.36], [-0.05, 3.99, 21.56], [-0.02, 0.0, 21.73], [-3.93, 0.0, 21.76], [-0.65, 3.99, 23.78], [-3.3, 3.99, 23.8], [-3.33, 0.0, 23.97], [-1.04, 0.0, 24.17], [-6.56, 2.01, 24.96], [-6.56, 5.98, 24.96], [-4.17, 1.82, 25.09], [-4.17, 6.17, 25.09], [-0.89, 2.17, 27.22], [-0.89, 5.81, 27.22], [-3.31, 2.09, 27.37], [-3.3, 5.88, 27.36], [-4.26, 3.99, 28.47], [-0.01, 4.0, 28.26], [-0.17, 0.02, 28.67], [-3.9, 7.97, 28.46], [-0.54, 3.63, 30.42], [-3.0, 4.01, 31.24], [-3.52, 8.07, 30.73], [-1.25, 7.92, 31.21], [-7.61, 3.34, 32.66], [-6.79, 5.82, 32.01], [-4.95, 1.75, 31.53], [-4.4, 6.23, 31.89], [-7.4, 2.19, 6.84], [-7.39, 5.81, 6.84], [-9.56, 2.04, 7.68], [-9.56, 5.95, 7.68], [-10.87, 3.99, 7.67], [-6.61, 4.0, 7.99], [-6.7, 0.01, 8.18], [-10.55, 7.99, 8.28], [-7.2, 4.0, 10.23], [-9.87, 3.99, 10.17], [-9.88, 0.0, 10.46], [-7.6, 0.0, 10.66], [-13.11, 2.01, 11.41], [-13.11, 5.98, 11.41], [-10.73, 1.82, 11.54], [-10.73, 6.17, 11.54], [-7.45, 2.17, 13.67], [-7.45, 5.81, 13.67], [-9.83, 1.99, 13.8], [-9.83, 6.0, 13.8], [-10.87, 3.99, 14.59], [-6.61, 3.99, 14.79], [-6.58, 0.0, 14.96], [-10.49, 0.0, 14.98], [-7.21, 3.99, 17.0], [-9.86, 3.99, 17.02], [-9.89, 0.0, 17.2], [-7.59, 0.0, 17.4], [-13.11, 2.01, 18.19], [-13.11, 5.98, 18.19], [-10.73, 1.82, 18.32], [-10.73, 6.17, 18.32], [-7.45, 2.17, 20.44], [-7.45, 5.81, 20.44], [-9.83, 1.99, 20.57], [-9.83, 6.0, 20.57], [-10.87, 3.99, 21.36], [-6.61, 3.99, 21.56], [-6.58, 0.0, 21.73], [-10.49, 0.0, 21.76], [-7.21, 3.99, 23.78], [-9.86, 3.99, 23.8], [-9.89, 0.0, 23.97], [-7.59, 0.0, 24.17], [-13.11, 2.01, 24.96], [-13.11, 5.98, 24.96], [-10.73, 1.82, 25.09], [-10.73, 6.17, 25.09], [-7.45, 2.17, 27.22], [-7.45, 5.81, 27.22], [-9.82, 1.95, 27.33], [-9.82, 6.08, 27.34], [-10.85, 4.01, 27.93], [-6.55, 3.99, 28.32], [-6.55, 7.99, 28.5], [-10.59, 0.03, 28.5], [-7.44, 4.1, 30.44], [-10.06, 4.12, 30.38], [-9.94, 7.98, 30.69], [-7.69, -0.05, 30.97], [-2.52, 1.66, 32.44], [-0.1, 4.85, 32.4], [-10.79, 1.89, 31.72], [-11.07, 6.24, 31.73], [-8.06, 3.34, 44.43], [-5.23, 3.71, 44.34], [-7.54, 5.59, 44.0], [-6.27, 1.87, 42.39], [-8.5, 3.69, 41.77], [-5.48, 3.9, 41.44], [-6.71, 4.89, 39.72], [-6.36, 1.94, 39.3], [-8.62, 3.79, 38.88], [-9.76, 4.82, 37.16], [-6.75, 5.09, 36.81], [-6.31, 2.07, 36.53], [-7.71, 2.93, 34.95], [-7.31, 0.2, 34.08], [-7.38, 5.24, 34.24], [-5.43, 6.54, 44.43], [-2.61, 6.91, 44.34], [-4.92, 0.8, 44.0], [-3.64, 5.06, 42.39], [-5.88, 6.89, 41.77], [-2.86, 7.1, 41.44], [-4.09, 0.1, 39.72], [-3.74, 5.14, 39.3], [-6.0, 6.98, 38.88], [-7.28, 0.01, 37.14], [-4.24, 0.19, 36.67], [-3.95, 5.43, 36.01], [-5.21, 6.35, 34.15], [-4.74, 3.38, 34.18], [-4.53, 0.72, 33.71], [-0.19, 4.94, 44.43], [-10.48, 5.31, 44.34], [-12.78, 7.19, 44.0], [-11.51, 3.47, 42.39], [-0.64, 5.29, 41.77], [-10.73, 5.5, 41.44], [-11.96, 6.49, 39.72], [-11.6, 3.54, 39.3], [-0.76, 5.38, 38.88], [-2.02, 6.26, 37.13], [-12.06, 6.62, 36.67], [-11.64, 3.63, 36.43], [-12.95, 4.52, 34.73], [-12.75, 1.73, 34.1], [-12.35, 6.71, 33.83], [-2.81, 1.75, 44.43], [-13.1, 2.12, 44.34], [-2.29, 4.0, 44.0], [-1.02, 0.27, 42.39], [-3.26, 2.09, 41.77], [-0.24, 2.3, 41.44], [-1.47, 3.3, 39.72], [-1.11, 0.35, 39.3], [-3.38, 2.19, 38.88], [-4.43, 3.34, 37.12], [-1.61, 3.43, 36.73], [-1.26, 0.34, 36.42], [-2.47, 1.52, 34.81], [-2.09, 6.56, 34.09], [-1.89, 3.68, 33.77], [-10.68, 0.15, 44.43], [-7.86, 0.52, 44.34], [-10.16, 2.4, 44.0], [-8.89, 6.66, 42.39], [-11.13, 0.5, 41.77], [-8.11, 0.7, 41.44], [-9.33, 1.7, 39.72], [-8.98, 6.74, 39.3], [-11.25, 0.59, 38.88], [-12.51, 1.56, 37.12], [-9.53, 1.71, 36.72], [-9.01, 6.78, 36.03], [-10.45, 0.03, 34.58], [-9.99, 4.79, 34.23], [-9.56, 2.13, 33.69]], "largest_force_eV_per_A": 0.036}, "notes_on_the_results": {"warnings": ["The joined cell has rearranged, moving an atom of Cu in Cu₂CdSiSe₄ by 2.6 Å, and another search could end elsewhere.", "The crystals have begun to react or mix, and the values include that. These atoms have lost at least half of their shortest bonds to their own crystal, and are bonded to the other: 1 Cu of Cu₂CdSiSe₄ (from Se to Ni) and 1 Se of Cu₂CdSiSe₄ (from Cu to Ni)."]}, "run_times": ["structure search with the learned potential PET-MAD and D3 (203 atoms): 562 s on 16 vCPUs (AMD EPYC).", "r²SCAN+rVV10 potentials and edges of a bulk crystal in our DFT code (16 atoms): 9 s on 16 vCPUs (AMD EPYC).", "HSE06 band edges of a bulk crystal in our DFT code (16 atoms): 16 s on 16 vCPUs (AMD EPYC).", "r²SCAN+rVV10 relaxation of a slab in our DFT code, 3 runs (75 to 203 atoms): 127 to 1,794 s each on 16 vCPUs (AMD EPYC, Intel Xeon).", "r²SCAN+rVV10 single point of a slab in our DFT code (203 atoms): 1,435 s on 60 vCPUs (Intel Xeon).", "r²SCAN+rVV10 single point of a slab in our DFT code, 2 runs (75 to 128 atoms): 208 to 213 s each on 16 vCPUs (AMD EPYC, Intel Xeon)."]}